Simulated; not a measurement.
{"formula": "Th(CO3)2", "space_group": "C2/c", "property": "orbital make-up of the electronic states", "method": {"name": "r²SCAN, with Löwdin's projections of the states", "program": "our DFT code", "known_error": "In our tests on 61 crystals, our DFT code and VASP agreed within 0.05 eV on a centre and 1 point on a share nine times in ten, but another choice of orbitals often changes a share by 10 to 60% of itself, and typically moves a centre by 0.1 eV, or by 0.3 for an early metal's d and 0.7 for a metal's p."}, "notes": ["Our DFT code projects the states on free atoms' orbitals, made orthogonal by Löwdin's method, and our own script averages over energy, so counts and shares are approximate.", "A shell's centre is the mean energy of the middle 80% of its filled states, over all its element's atoms, and its marks are the means around their 10% and 90% points. Its count includes its share of the bonds, so a formally empty shell has one too.", "What a shell has below the lowest energy that is counted, as in the 2s bands of N, O and F, is left out, so its count can be short.", "Energies are from the valence-band top, and states are counted down to −12 eV. A shell may have gaps between its marks, so its centre is a mean and needn't be a level. Weight in a distant band can pull a mark far out, and the centre too.", "The shares of the highest filled and the lowest empty state are means over any states that are degenerate with them. Those within 0.3 eV can differ, since a flatter band nearby can outweigh that state.", "In reality the 5f states of Th are much changed by spin–orbit coupling and by correlation, which are left out, so their figures are only a rough guide.", "The rest of the states lies in shells that aren't named, such as most elements' outer s, or in no orbital, as between the atoms. Most metals' empty p shells aren't projected on, so their neighbours' counts and shares take in part of that weight.", "The d shell of Th is wide enough to take in part of the neighbours' states, so its weight in the filled states can be too high.", "The f shell of Th is empty in the free atom, so its count is mixed in from other states, and its weight in the filled states depends much on the projection.", "r²SCAN puts the empty f levels of Th too low, so their share of the lowest empty states can be too high.", "These states are calculated without spin–orbit coupling, which would split Th 5f and Th 6d.", "The remaining notes are on the crystal's structure and ground state.", "The gap in r²SCAN is typically 20 to 30% too narrow, by our tests."], "structure": {"cell": {"a": 10.187, "b": 7.463, "c": 6.897, "beta": 125.74}, "sites": [["Th", "4e", 0, 0.1852, 0.25], ["C", "8f", 0.2239, 0.4444, 0.1364], ["O", "8f", 0.1144, 0.3324, 0.0738], ["O", "8f", 0.1279, 0.0742, 0.6778], ["O", "8f", 0.199, 0.4117, 0.5143]], "relaxed_in": "r²SCAN", "starting_structure": "a guess, made by putting other elements into another crystal's structure, and relaxing or resizing it with learned potentials"}, "values": {"filled_shells": {"Th 6d": {"electrons_per_atom": 1.4, "centre_eV": -4.34, "lower_mark_eV": -7.8, "upper_mark_eV": -1.3}, "Th 5f": {"electrons_per_atom": 0.5, "centre_eV": -2.6, "lower_mark_eV": -6.7, "upper_mark_eV": -0.4}, "C 2p": {"electrons_per_atom": 1.4, "centre_eV": -5.77, "lower_mark_eV": -6.6, "upper_mark_eV": -4.8}, "O 2p": {"electrons_per_atom": 4.6, "centre_eV": -2.97, "lower_mark_eV": -7.0, "upper_mark_eV": -0.6}}, "shares_within_0.3_eV_of_the_valence_band_top_percent": {"O 2p": 94, "Th 5f": 2, "Th 6d": 2, "the rest": 2}, "shares_within_0.3_eV_of_the_conduction_band_bottom_percent": {"Th 5f": 79, "C 2p": 10, "Th 6d": 6, "O 2p": 4, "the rest": 1}, "shares_of_the_highest_filled_state_percent": {"O 2p": 95, "Th 6d": 2, "Th 5f": 1, "the rest": 2}, "shares_of_the_lowest_empty_state_percent": {"Th 5f": 64, "C 2p": 19, "Th 6d": 11, "O 2p": 5, "the rest": 2}}, "ground_state": {"method": "r²SCAN", "program": "our DFT code", "energy_above_hull_meV_per_atom": 0, "magnetic_order": "none"}, "run_times": {"this_property": ["Our DFT code, r²SCAN single point with density of states (18 atoms, 5×5×5 k-mesh, 11×11×11 k-mesh for the density of states): 24 s on 16 vCPUs (AMD EPYC)."]}}